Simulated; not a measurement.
{"series": "Selective deposition: MoCl₅ [molybdenum pentachloride] on a layer of each inhibitor on bare amorphous HfO₂", "what_changes": "the inhibitor", "about": "These values are gathered from the members' own records, and the series may have further members that aren't given here. A pair of members is compared in the methods that have both. The methods disagree on it if two put it in opposite orders, each by more than any stated margin, and it's otherwise too close to tell if one is within that margin. Signs are counted likewise. A percentage is null where the mean size is within the margin. Agreement between methods doesn't show that they're right.", "quantities": [{"quantity": "the whole precursor's adsorption energy on the full layer, in eV", "methods_and_checks": ["Plane-wave PAW DFT on slabs in the DFT code. Learned potentials proposed the structures, r²SCAN+rVV10 converged them, and any other method is a single point on those. Energies have no zero-point terms. Each member has the fastest of its searched reactions, by transition-state theory at 250 °C and 10 Pa, so the sort can change along the series. A product can fall back until its by-product leaves, or until a further step uses it up, which is assumed to take a second. An H atom that splits off an arriving molecule on a metal is assumed not to return. The layer is one packing in a small periodic cell, on an ideal slab, and a missing molecule repeats in every cell. A real layer has a range of gaps, and boundaries and dirt, and can spread aside to make room. A co-reactant can also change it, as by hydrolysing a silane's remaining ligands. So these numbers don't say whether a real film grows. No barrier in a layer has been checked against a measurement. Forty cases on layers were searched again, from another seed and with twice the effort. In r²SCAN+rVV10, 76 bound states moved by 0.06 eV on average (5% of the binding), and three were lower by 0.2 to 0.9 eV. 126 reactions' tops moved by 0.15 eV (13% of their mean distance from the gas's level): 12 were lower by 0.2 to 1.3 eV, and 14 higher by 0.2 to 1.0. So the fastest rate at 250 °C moved over a hundredfold on 17 of 75 faces. Both searches share their potentials and their rules for sites, and can miss the same path. These are calculated steps on ideal slabs, and no forecast of whether or where a film grows, even where the methods agree. A rule that we built on such steps called 22 of 50 published cases of selective deposition rightly (44%), where always saying “no selectivity” gets 25."], "members": [{"member": "BuSH [butanethiol]", "r²SCAN+rVV10": -2.77, "rev-vdW-DF2": -2.3, "optB88-vdW": -2.55, "HSE06-D3(BJ)": -2.94}, {"member": "aniline", "r²SCAN+rVV10": -2.6, "rev-vdW-DF2": -2.2, "optB88-vdW": -2.48, "HSE06-D3(BJ)": -2.78}]}, {"quantity": "the energy of the fastest reaction's top on the full layer, from the reactants, in eV", "methods_and_checks": ["Plane-wave PAW DFT on slabs in the DFT code. Learned potentials proposed the structures, r²SCAN+rVV10 converged them, and any other method is a single point on those. Energies have no zero-point terms. Each member has the fastest of its searched reactions, by transition-state theory at 250 °C and 10 Pa, so the sort can change along the series. A product can fall back until its by-product leaves, or until a further step uses it up, which is assumed to take a second. An H atom that splits off an arriving molecule on a metal is assumed not to return. The layer is one packing in a small periodic cell, on an ideal slab, and a missing molecule repeats in every cell. A real layer has a range of gaps, and boundaries and dirt, and can spread aside to make room. A co-reactant can also change it, as by hydrolysing a silane's remaining ligands. So these numbers don't say whether a real film grows. No barrier in a layer has been checked against a measurement. Forty cases on layers were searched again, from another seed and with twice the effort. In r²SCAN+rVV10, 76 bound states moved by 0.06 eV on average (5% of the binding), and three were lower by 0.2 to 0.9 eV. 126 reactions' tops moved by 0.15 eV (13% of their mean distance from the gas's level): 12 were lower by 0.2 to 1.3 eV, and 14 higher by 0.2 to 1.0. So the fastest rate at 250 °C moved over a hundredfold on 17 of 75 faces. Both searches share their potentials and their rules for sites, and can miss the same path. These are calculated steps on ideal slabs, and no forecast of whether or where a film grows, even where the methods agree. A rule that we built on such steps called 22 of 50 published cases of selective deposition rightly (44%), where always saying “no selectivity” gets 25."], "members": [{"member": "BuSH [butanethiol]", "note": "MoCl₅ → MoCl₄* + Cl*. Its top is a constrained structure, and no saddle. Somewhere on its path other bonds changed too, or an inhibitor was pushed up.", "r²SCAN+rVV10": -2.21, "rev-vdW-DF2": -1.58, "optB88-vdW": -1.89, "HSE06-D3(BJ)": -2.67}, {"member": "aniline", "note": "[C₆H₇N]* + MoCl₅ → [C₆H₇N]·MoCl₅, where the inhibitor's group is in square brackets. Somewhere on its path other bonds changed too, or an inhibitor was pushed up.", "r²SCAN+rVV10": -1.12, "rev-vdW-DF2": -0.59, "optB88-vdW": -0.88, "HSE06-D3(BJ)": -1.3}]}]}